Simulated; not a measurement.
{"material": "P6₃/mmc Zr(10-11) on I4₁/amd YPO₄(110)", "family": "metals on semiconductors and insulators", "design": {"substrate": "YPO4", "film": "Zr", "fit": 1}, "method": "One abrupt interface between two stoichiometric slabs in vacuum, at 0 K, with the film strained to the substrate. Indices are on the axes of each space group's standard setting. Each crystal was relaxed beforehand in r²SCAN+rVV10 in VASP. The learned potential PET-MAD ranked its faces and endings, and with D3 chose the arrangement, and but for magnetic metals and some other magnets set the film's thinning and inner displacements and each slab's far face, which DFT holds as they are. r²SCAN+rVV10 in our DFT code (PAW, 480 eV, dipole correction) relaxed up to 6 Å on each side of the interface, and the same atoms of each slab alone, for up to three pairs of endings. The values are those of the pair with the highest work of separation less the cost of its two cuts, which is the potential's less what the bare slabs gain in DFT. Band edges are those of the unstrained bulk crystals in HSE06, plus any spin–orbit shift from r²SCAN in VASP, lined up by the atoms' potentials in each slab's middle, and followed to the interface along any field there.", "check_against_measurements": {"summary": "The barriers were compared with published measurements on 249 pairs, whatever face was measured and with a pair's two barriers related by its measured gap, and were 0.45 eV off for electrons and 0.53 for holes (root mean square), with the largest misses on wide gaps. Their differences between two substrates under one metal beat predicting none, though for electrons only narrowly without the gaps of over 5 eV, but those between two metals on one substrate didn't: they were 0.44 eV off against 0.38, though 70% of those measured at 0.2 eV or more had the right sign. The works were compared with those of 62 pairs, mostly from liquid drops on ceramics or glass and then raised by 28% (the median by which the solid metals' calculated surface energies exceed their liquids' measured surface tensions), and were 0.76 J/m² too high on average, most of all on nitrides, SiC and diamond, and their differences were worse than predicting none (1.04 against 0.54 J/m²). The dipole is unchecked. Where two metals' barriers were calculated to differ by 0.65 eV or more, the measured difference was typically a third of that, so a ranking of metals is the calculation's, and may not hold in real contacts. The 25 electron barriers that were calculated at 0.6 eV or less, with 1.5 eV or more for holes, were 0.5 eV too low on average. About a fifth of the library was added after this comparison: most of its magnets, ordered alloys and semimetals, every crystal of over 24 atoms, and those with Pr, Nd or a noble gas. Eleven electron barriers with those metals, seven of them Cr's, were then 0.77 eV off, or 0.43 without Cr on BN, which was 2.2 eV too low. Three more were stopped unfinished.", "properties": {"electron barrier": {"bar": "missed, with an error in a change of substrate of 0.63 eV, against a bar of 0.40 and 1.31 for predicting no change", "least_change_taken_as_resolved": "0.65 eV"}, "hole barrier": {"bar": "missed, with an error in a change of substrate of 0.80 eV, against a bar of 0.40 and 1.71 for predicting no change", "least_change_taken_as_resolved": "0.8 eV"}}, "failed": {"a barrier's change between two metals on one substrate": "an error of 0.44 eV, against a bar of 0.40 and 0.38 for predicting no change", "work of separation": "an error in a change of 1.04 J/m², against a bar of 0.45 and 0.54 for predicting no change"}}, "known_limit": "Against measurements of liquid metals on crystals with a gap, this method's works of separation did worse than predicting no change. They are those of ideal, clean faces, and can be many times the measured ones, above all on diamond, SiC and nitrides.", "warnings": ["Nothing tests how far the two crystals would react in time, or whether this interface could be grown. Other faces, endings or oxygen contents can give very different values."], "substrate": {"formula": "YPO4", "space_group": "I4_1/amd", "lattice_lengths_A": [6.861, 6.861, 6.022], "face": "(110)", "cells_in_the_ending": 1, "outer_planes_before_relaxing": "O₂, YP at 0.9 Å, O₂ at 1.7 Å, O₂ at 2.4 Å", "on_the_relaxed_bare_face": "each element's outermost atom lies at a depth of 0.0 Å for O, 0.8 Å for P and 1.0 Å for Y", "hse06_gap_eV": 7.87, "r2scan_rvv10_gap_without_spin_orbit_coupling_eV": 6.61, "spin_orbit_coupling_included": true, "bare_ionisation_energy_eV": 8.97, "bare_electron_affinity_eV": 1.1}, "film": {"formula": "Zr", "space_group": "P6_3/mmc", "lattice_lengths_A": [3.236, 3.236, 5.14], "face": "(10-11)", "cells_in_the_ending": 1, "outer_planes_before_relaxing": "Zr, Zr at 0.4 Å, Zr at 2.5 Å, Zr at 2.9 Å", "note": "The lattice lengths are the unstrained crystal's, and the bare levels the strained film's.", "bare_work_function_eV": 3.81}, "fit": "6 cells of Zr(10-11) on 4 of YPO₄(110), with [1-210] along [1-10], in 116.9 Å² and 252 atoms; the film is strained by +2.9% and −0.1% in the plane and −1.4% along its normal", "values": {"electron_barrier_eV": 2.29, "hole_barrier_eV": 5.58, "work_of_separation_J_per_m2": 1.48, "shortest_distance_across_A": 2.18, "interface_dipole_eV": 0.41}, "standard_errors": {}, "definitions": {"electron_barrier_eV": "The substrate's conduction edge less the Fermi level.", "hole_barrier_eV": "The Fermi level less the substrate's valence edge.", "work_of_separation_J_per_m2": "The energy to part the interface into two relaxed slabs, with the film still strained.", "shortest_distance_across_A": "The shortest distance between an atom of the substrate and one of the film.", "interface_dipole_eV": "How far joining raises the film's levels against the substrate's, from where a common vacuum level puts them."}, "search": ["the learned potential PET-MAD, with D3's dispersion, relaxed 32 placings, and has a work of separation of 1.63 J/m² for this one", "YPO₄ ends, before relaxing and in one cell of its face, in O₂, YP at 0.9 Å, O₂ at 1.7 Å, O₂ at 2.4 Å", "Zr ends, before relaxing and in one cell of its face, in Zr, Zr at 0.4 Å, Zr at 2.5 Å, Zr at 2.9 Å"], "other_endings": [], "bonding": "shortest distance across 2.18 Å (Zr–O, the film's atom first); contacts within 1.17 times their covalent radii and 0.7 Å of both atoms' shortest: Zr–O 9.4 per nm² at 2.18–2.71 Å, Zr–Y 1.7 per nm² at 3.51–4.00 Å", "structure": {"cell_A": [[-8.244, 5.117, 0.0], [-6.351, -10.233, 0.0], [0.0, 0.0, 44.8]], "symbols": "O O Y P O O O O Y P O O O O Y P O O O O Y P O O O O Y P O O O O Y P O O O O Y P O O O O Y P O O O O Y P O O O O Y P O O O O Y P O O O O Y P O O O O Y P O O O O Y P O O O O Y P O O O O Y P O O O O Y P O O O O Y P O O O O Y P O O O O Y P O O O O Y P O O O O Y P O O O O Y P O O O O Y P O O O O Y P O O O O Y P O O O O Y P O O O O Y P O O O O Y P O O O O Y P O O O O Y P O O O O Y P O O Zr Zr Zr Zr Zr Zr Zr Zr Zr Zr Zr Zr Zr Zr Zr Zr Zr Zr Zr Zr Zr Zr Zr Zr Zr Zr Zr Zr Zr Zr Zr Zr Zr Zr Zr Zr Zr Zr Zr Zr Zr Zr Zr Zr Zr Zr Zr Zr Zr Zr Zr Zr Zr Zr Zr Zr Zr Zr Zr Zr", "substrate_atoms": 192, "positions_from_the_learned_potential_A": [[-4.38, -3.87, 7.12], [-10.2, -1.26, 7.11], [-6.03, -5.12, 8.11], [-10.15, -2.56, 7.91], [-5.72, -2.84, 8.8], [-8.88, -2.28, 8.81], [-7.65, -4.77, 9.63], [-6.96, -0.34, 9.63], [-7.3, -2.56, 10.44], [-8.89, -5.12, 10.47], [-9.09, -3.85, 11.32], [-5.5, -1.26, 11.32], [-8.35, -1.26, 12.04], [-6.24, -3.86, 12.04], [-10.15, -2.56, 12.89], [-6.03, -5.12, 12.89], [-9.79, -0.36, 13.74], [-4.8, -4.75, 13.74], [-6.07, -2.19, 14.47], [-8.53, -2.92, 14.47], [-8.89, -5.12, 15.32], [-7.3, -2.56, 15.32], [-7.52, -1.3, 16.17], [-7.08, -3.82, 16.17], [-4.22, -3.82, 16.89], [-10.37, -1.3, 16.89], [-6.03, -5.12, 17.75], [-10.15, -2.56, 17.75], [-5.67, -2.92, 18.6], [-8.93, -2.19, 18.6], [-7.66, -4.75, 19.32], [-6.94, -0.36, 19.32], [-7.3, -2.56, 20.17], [-8.89, -5.12, 20.17], [-9.1, -3.86, 21.05], [-5.5, -1.25, 21.05], [-8.35, -1.25, 21.81], [-6.26, -3.85, 21.8], [-10.15, -2.56, 22.57], [-6.02, -5.11, 22.64], [-9.77, -0.36, 23.54], [-4.79, -4.73, 23.48], [-6.08, -2.19, 24.19], [-8.56, -2.9, 24.26], [-8.9, -5.12, 25.02], [-7.29, -2.57, 25.06], [-7.44, -1.34, 26.0], [-7.04, -3.87, 25.86], [-6.92, 1.25, 7.12], [-4.49, -1.26, 7.11], [-8.57, -0.0, 8.11], [-4.44, -2.56, 7.91], [-8.25, 2.28, 8.8], [-3.17, -2.28, 8.81], [-10.18, 0.35, 9.63], [-1.25, -0.34, 9.63], [-1.59, -2.56, 10.44], [-3.18, -5.12, 10.47], [-3.38, -3.85, 11.32], [-8.04, 3.85, 11.32], [-2.64, -1.26, 12.04], [-8.78, 1.26, 12.04], [-4.44, -2.56, 12.89], [-8.56, -0.0, 12.89], [-4.08, -0.36, 13.74], [-7.34, 0.36, 13.74], [-8.6, 2.92, 14.47], [-2.82, -2.92, 14.47], [-3.18, -5.12, 15.32], [-1.59, -2.56, 15.32], [-1.81, -1.3, 16.17], [-9.61, 1.3, 16.17], [-6.76, 1.3, 16.89], [-4.66, -1.3, 16.89], [-8.56, 0.0, 17.75], [-4.44, -2.56, 17.75], [-8.2, 2.19, 18.6], [-3.22, -2.19, 18.6], [-10.19, 0.36, 19.32], [-1.23, -0.36, 19.32], [-1.59, -2.56, 20.17], [-3.18, -5.12, 20.17], [-3.39, -3.86, 21.05], [-8.03, 3.86, 21.05], [-2.62, -1.28, 21.81], [-8.8, 1.28, 21.82], [-4.44, -2.56, 22.57], [-8.57, 0.01, 22.65], [-4.07, -0.39, 23.51], [-7.35, 0.38, 23.51], [-8.59, 2.89, 24.32], [-2.83, -2.89, 24.32], [-11.42, -0.01, 25.03], [-1.6, -2.53, 25.16], [-1.74, -1.24, 26.02], [-9.7, 1.39, 26.14], [-7.56, -8.98, 7.12], [-7.03, 3.86, 7.11], [-2.86, -0.0, 8.11], [-6.98, 2.56, 7.91], [-8.9, -7.95, 8.8], [-5.71, 2.84, 8.81], [-4.47, 0.35, 9.63], [-10.13, -5.46, 9.63], [-10.47, -7.67, 10.44], [-5.71, 0.0, 10.47], [-5.92, 1.26, 11.32], [-8.68, -6.38, 11.32], [-11.53, -6.38, 12.04], [-3.07, 1.26, 12.04], [-6.98, 2.56, 12.89], [-2.85, 0.0, 12.89], [-12.97, -5.48, 13.74], [-1.63, 0.36, 13.74], [-9.25, -7.31, 14.47], [-5.35, 2.19, 14.47], [-5.71, 0.0, 15.32], [-4.12, 2.56, 15.32], [-10.69, -6.41, 16.17], [-3.9, 1.3, 16.17], [-7.4, -8.94, 16.89], [-7.2, 3.82, 16.89], [-2.85, 0.0, 17.75], [-6.98, 2.56, 17.75], [-8.85, -8.04, 18.6], [-5.75, 2.92, 18.6], [-4.48, 0.36, 19.32], [-10.11, -5.48, 19.32], [-4.12, 2.56, 20.17], [-5.71, 0.0, 20.17], [-5.93, 1.26, 21.05], [-8.68, -6.37, 21.05], [-11.51, -6.39, 21.8], [-3.08, 1.25, 21.8], [-6.98, 2.56, 22.58], [-2.85, -0.01, 22.65], [-12.97, -5.51, 23.51], [-1.64, 0.37, 23.52], [-9.23, -7.33, 24.25], [-5.35, 2.2, 24.22], [-5.71, -0.02, 25.01], [-4.12, 2.55, 25.08], [-10.68, -6.45, 25.99], [-3.96, 1.27, 25.95], [-10.09, -3.87, 7.12], [-7.67, -6.38, 7.11], [-11.74, -5.12, 8.11], [-7.62, -7.68, 7.91], [-11.43, -2.84, 8.8], [-6.35, -7.4, 8.81], [-13.36, -4.77, 9.63], [-4.42, -5.46, 9.63], [-4.76, -7.67, 10.44], [-6.35, -10.23, 10.47], [-6.56, -8.97, 11.32], [-11.21, -1.26, 11.32], [-5.82, -6.38, 12.04], [-11.95, -3.86, 12.04], [-7.62, -7.67, 12.89], [-11.74, -5.12, 12.89], [-7.26, -5.48, 13.74], [-10.51, -4.75, 13.74], [-11.78, -2.19, 14.47], [-5.99, -8.04, 14.47], [-0.0, 0.0, 15.32], [-4.76, -7.67, 15.32], [-4.98, -6.41, 16.17], [-12.79, -3.82, 16.17], [-9.93, -3.82, 16.89], [-7.84, -6.41, 16.89], [-11.74, -5.12, 17.75], [-7.62, -7.67, 17.75], [-11.38, -2.92, 18.6], [-6.39, -7.31, 18.6], [-13.37, -4.75, 19.32], [-4.4, -5.48, 19.32], [-4.76, -7.67, 20.17], [-0.0, 0.0, 20.17], [-6.57, -8.98, 21.05], [-11.2, -1.25, 21.05], [-5.8, -6.37, 21.79], [-11.96, -3.86, 21.8], [-7.62, -7.67, 22.56], [-11.74, -5.12, 22.64], [-7.25, -5.49, 23.5], [-10.53, -4.75, 23.52], [-11.76, -2.2, 24.18], [-6.0, -8.06, 24.15], [-14.57, -5.09, 25.03], [-4.77, -7.66, 24.98], [-5.02, -6.35, 25.77], [-12.82, -3.77, 25.89], [-11.89, -5.45, 37.69], [-7.28, 1.97, 37.32], [-4.86, 2.8, 35.46], [-6.57, 0.03, 34.99], [-6.97, 2.45, 32.99], [-10.48, -6.27, 32.58], [-6.44, 0.39, 30.51], [-6.22, 3.68, 30.19], [-10.17, -5.86, 28.11], [-5.62, 1.62, 27.88], [-10.08, 0.52, 37.69], [-11.83, -2.3, 37.32], [-9.41, -1.47, 35.46], [-11.12, -4.24, 34.99], [-11.52, -1.81, 32.99], [-8.68, -0.3, 32.58], [-10.88, -3.82, 30.56], [-10.67, -0.63, 30.12], [-8.35, 0.03, 27.79], [-10.17, -2.65, 27.91], [-9.14, -7.15, 37.69], [-4.53, 0.26, 37.32], [-2.11, 1.09, 35.46], [-3.83, -1.68, 34.99], [-4.22, 0.75, 32.99], [-7.74, -7.98, 32.58], [-3.6, -1.33, 30.48], [-3.58, 1.87, 30.14], [-7.54, -7.6, 28.32], [-2.94, -0.02, 27.62], [-7.34, -1.18, 37.69], [-9.08, -4.0, 37.32], [-6.66, -3.17, 35.46], [-8.38, -5.94, 34.99], [-8.77, -3.52, 32.99], [-5.93, -2.01, 32.58], [-8.16, -5.6, 30.62], [-8.05, -2.31, 30.12], [-5.67, -1.55, 28.16], [-7.45, -4.42, 27.94], [-6.39, -8.86, 37.69], [-1.79, -1.44, 37.32], [-7.61, 4.5, 35.46], [-9.32, 1.73, 34.99], [-1.48, -0.96, 32.99], [-13.23, -4.57, 32.58], [-9.07, 2.05, 30.46], [-0.79, 0.19, 30.12], [-13.05, -4.25, 28.08], [-8.32, 3.33, 27.93], [-4.59, -2.89, 37.69], [-6.33, -5.71, 37.32], [-3.91, -4.88, 35.46], [-5.63, -7.65, 34.99], [-6.02, -5.22, 32.99], [-3.19, -3.71, 32.58], [-5.38, -7.32, 30.58], [-5.29, -4.05, 30.21], [-3.01, -3.48, 28.17], [-4.66, -6.05, 27.91]], "relaxed_positions_A": [[-4.38, -3.87, 7.12], [-10.2, -1.26, 7.11], [-6.03, -5.12, 8.11], [-10.15, -2.56, 7.91], [-5.72, -2.84, 8.8], [-8.88, -2.28, 8.81], [-7.65, -4.77, 9.63], [-6.96, -0.34, 9.63], [-7.3, -2.56, 10.44], [-8.89, -5.12, 10.47], [-9.09, -3.85, 11.32], [-5.5, -1.26, 11.32], [-8.35, -1.26, 12.04], [-6.24, -3.86, 12.04], [-10.15, -2.56, 12.89], [-6.03, -5.12, 12.89], [-9.79, -0.36, 13.74], [-4.8, -4.75, 13.74], [-6.07, -2.19, 14.47], [-8.53, -2.92, 14.47], [-8.89, -5.12, 15.32], [-7.3, -2.56, 15.32], [-7.52, -1.3, 16.17], [-7.08, -3.82, 16.17], [-4.22, -3.82, 16.89], [-10.37, -1.3, 16.89], [-6.03, -5.12, 17.75], [-10.15, -2.56, 17.75], [-5.67, -2.92, 18.6], [-8.93, -2.19, 18.6], [-7.66, -4.75, 19.32], [-6.94, -0.36, 19.32], [-7.3, -2.56, 20.17], [-8.89, -5.12, 20.17], [-9.1, -3.85, 21.02], [-5.49, -1.26, 21.02], [-8.35, -1.25, 21.75], [-6.25, -3.85, 21.75], [-10.15, -2.55, 22.59], [-6.02, -5.11, 22.6], [-9.79, -0.34, 23.47], [-4.79, -4.73, 23.44], [-6.11, -2.2, 24.15], [-8.59, -2.88, 24.23], [-8.9, -5.14, 25.02], [-7.32, -2.55, 25.04], [-7.44, -1.3, 25.95], [-7.11, -3.83, 25.87], [-6.92, 1.25, 7.12], [-4.49, -1.26, 7.11], [-8.57, -0.0, 8.11], [-4.44, -2.56, 7.91], [-8.25, 2.28, 8.8], [-3.17, -2.28, 8.81], [-10.18, 0.35, 9.63], [-1.25, -0.34, 9.63], [-1.59, -2.56, 10.44], [-3.18, -5.12, 10.47], [-3.38, -3.85, 11.32], [-8.04, 3.85, 11.32], [-2.64, -1.26, 12.04], [-8.78, 1.26, 12.04], [-4.44, -2.56, 12.89], [-8.56, 0.0, 12.89], [-4.08, -0.36, 13.74], [-7.34, 0.36, 13.74], [-8.6, 2.92, 14.47], [-2.82, -2.92, 14.47], [-3.18, -5.12, 15.32], [-1.59, -2.56, 15.32], [-1.81, -1.3, 16.17], [-9.61, 1.3, 16.17], [-6.76, 1.3, 16.89], [-4.66, -1.3, 16.89], [-8.56, 0.0, 17.75], [-4.44, -2.56, 17.75], [-8.2, 2.19, 18.6], [-3.22, -2.19, 18.6], [-10.19, 0.36, 19.32], [-1.23, -0.36, 19.32], [-1.59, -2.56, 20.17], [-3.18, -5.12, 20.17], [-3.39, -3.85, 21.02], [-8.03, 3.86, 21.03], [-2.63, -1.27, 21.76], [-8.78, 1.28, 21.75], [-4.44, -2.55, 22.61], [-8.57, 0.01, 22.61], [-4.08, -0.37, 23.47], [-7.34, 0.38, 23.46], [-8.59, 2.9, 24.26], [-2.82, -2.87, 24.26], [-11.42, 0.02, 25.05], [-1.58, -2.54, 25.11], [-1.7, -1.27, 26.02], [-9.7, 1.35, 26.06], [-7.56, -8.98, 7.12], [-7.03, 3.86, 7.11], [-2.86, -0.0, 8.11], [-6.98, 2.56, 7.91], [-8.9, -7.95, 8.8], [-5.71, 2.84, 8.81], [-4.47, 0.35, 9.63], [-10.13, -5.46, 9.63], [-10.47, -7.67, 10.44], [-5.71, 0.0, 10.47], [-5.92, 1.26, 11.32], [-8.68, -6.38, 11.32], [-11.53, -6.38, 12.04], [-3.07, 1.26, 12.04], [-6.98, 2.56, 12.89], [-2.85, 0.0, 12.89], [-12.97, -5.48, 13.74], [-1.63, 0.36, 13.74], [-9.25, -7.31, 14.47], [-5.35, 2.19, 14.47], [-5.71, 0.0, 15.32], [-4.12, 2.56, 15.32], [-10.69, -6.41, 16.17], [-3.9, 1.3, 16.17], [-7.4, -8.94, 16.89], [-7.2, 3.82, 16.89], [-2.85, 0.0, 17.75], [-6.98, 2.56, 17.75], [-8.85, -8.04, 18.6], [-5.75, 2.92, 18.6], [-4.48, 0.36, 19.32], [-10.11, -5.48, 19.32], [-4.12, 2.56, 20.17], [-5.71, 0.0, 20.17], [-5.93, 1.26, 21.03], [-8.67, -6.38, 21.03], [-11.52, -6.39, 21.74], [-3.06, 1.26, 21.77], [-6.98, 2.56, 22.61], [-2.85, -0.01, 22.62], [-12.96, -5.5, 23.46], [-1.62, 0.35, 23.48], [-9.2, -7.36, 24.25], [-5.33, 2.2, 24.18], [-5.72, -0.02, 25.03], [-4.12, 2.54, 25.07], [-10.66, -6.44, 25.95], [-4.01, 1.27, 25.96], [-10.09, -3.87, 7.12], [-7.67, -6.38, 7.11], [-11.74, -5.12, 8.11], [-7.62, -7.68, 7.91], [-11.43, -2.84, 8.8], [-6.35, -7.4, 8.81], [-13.36, -4.77, 9.63], [-4.42, -5.46, 9.63], [-4.76, -7.67, 10.44], [-6.35, -10.23, 10.47], [-6.56, -8.97, 11.32], [-11.21, -1.26, 11.32], [-5.82, -6.38, 12.04], [-11.95, -3.86, 12.04], [-7.62, -7.67, 12.89], [-11.74, -5.12, 12.89], [-7.26, -5.48, 13.74], [-10.51, -4.75, 13.74], [-11.78, -2.19, 14.47], [-5.99, -8.04, 14.47], [0.0, 0.0, 15.32], [-4.76, -7.67, 15.32], [-4.98, -6.41, 16.17], [-12.79, -3.82, 16.17], [-9.93, -3.82, 16.89], [-7.84, -6.41, 16.89], [-11.74, -5.12, 17.75], [-7.62, -7.67, 17.75], [-11.38, -2.92, 18.6], [-6.39, -7.31, 18.6], [-13.37, -4.75, 19.32], [-4.4, -5.48, 19.32], [-4.76, -7.67, 20.17], [0.0, 0.0, 20.17], [-6.57, -8.97, 21.02], [-11.2, -1.26, 21.02], [-5.81, -6.38, 21.75], [-11.96, -3.86, 21.75], [-7.61, -7.68, 22.6], [-11.74, -5.12, 22.6], [-7.25, -5.49, 23.46], [-10.51, -4.76, 23.45], [-11.74, -2.2, 24.16], [-5.96, -8.07, 24.14], [-14.54, -5.1, 25.05], [-4.74, -7.67, 24.99], [-4.99, -6.37, 25.76], [-12.76, -3.77, 25.9], [-11.96, -5.47, 37.7], [-7.35, 1.95, 37.33], [-4.93, 2.77, 35.47], [-6.64, 0.0, 35.0], [-7.04, 2.43, 33.0], [-10.55, -6.29, 32.59], [-6.48, 0.36, 30.59], [-6.29, 3.65, 30.19], [-10.21, -5.93, 28.12], [-5.67, 1.54, 27.96], [-10.15, 0.5, 37.7], [-11.9, -2.32, 37.33], [-9.48, -1.49, 35.47], [-11.19, -4.26, 35.0], [-11.59, -1.83, 33.0], [-8.75, -0.32, 32.59], [-10.91, -3.88, 30.53], [-10.85, -0.65, 30.13], [-8.5, 0.0, 27.68], [-10.28, -2.54, 27.91], [-9.21, -7.17, 37.7], [-4.6, 0.24, 37.33], [-2.18, 1.07, 35.47], [-3.9, -1.7, 35.0], [-4.29, 0.73, 33.0], [-7.8, -8.0, 32.59], [-3.67, -1.34, 30.46], [-3.64, 1.83, 30.16], [-7.59, -7.57, 28.36], [-2.93, -0.03, 27.6], [-7.41, -1.2, 37.7], [-9.15, -4.02, 37.33], [-6.73, -3.19, 35.47], [-8.45, -5.96, 35.0], [-8.84, -3.54, 33.0], [-6.0, -2.03, 32.59], [-8.25, -5.63, 30.63], [-8.17, -2.26, 30.13], [-5.7, -1.6, 28.17], [-7.6, -4.33, 27.96], [-6.46, -8.88, 37.7], [-1.85, -1.47, 37.33], [-7.67, 4.48, 35.47], [-9.39, 1.71, 35.0], [-1.55, -0.98, 33.0], [-13.3, -4.59, 32.59], [-9.13, 1.99, 30.44], [-0.86, 0.12, 30.16], [-13.18, -4.22, 28.13], [-8.29, 3.32, 27.93], [-4.66, -2.91, 37.7], [-6.4, -5.73, 37.33], [-3.98, -4.9, 35.47], [-5.7, -7.67, 35.0], [-6.09, -5.24, 33.0], [-3.26, -3.73, 32.59], [-5.44, -7.34, 30.56], [-5.4, -4.06, 30.23], [-3.13, -3.39, 28.16], [-4.84, -5.89, 27.89]], "largest_force_eV_per_A": 0.074}, "run_times": ["structure search with the learned potential PET-MAD and D3 (252 atoms): 578 s on 16 vCPUs (Intel Xeon).", "r²SCAN+rVV10 potentials and edges of a bulk crystal in our DFT code (12 atoms): 15 s on 16 vCPUs (Intel Xeon).", "HSE06 band edges of a bulk crystal in our DFT code (12 atoms): 9 s on 16 vCPUs (AMD EPYC).", "r²SCAN+rVV10 relaxation of a slab in our DFT code, 3 runs (60 to 252 atoms): 124 to 2,208 s each on 16 vCPUs (Intel Xeon).", "r²SCAN+rVV10 single point of a slab in our DFT code (252 atoms): 909 s on 60 vCPUs (Intel Xeon).", "r²SCAN+rVV10 single point of a slab in our DFT code, 2 runs (60 to 192 atoms): 114 to 330 s each on 16 vCPUs (Intel Xeon)."]}